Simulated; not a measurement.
{"series": "Adsorption of the hydrides of C, N, O and F on hydroxylated bixbyite In₂O₃(111), with 3.4 bridging OH per nm², beyond DFT", "what_changes": "the element", "about": "These values are gathered from the members' own records, and the series may have further members that aren't given here. A pair of members is compared in the methods that have both. The methods disagree on it if two put it in opposite orders, each by more than any stated margin, and it's otherwise too close to tell if one is within that margin. Signs are counted likewise. A percentage is null where the mean size is within the margin. Agreement between methods doesn't show that they're right.", "quantities": [{"quantity": "adsorption energy, in eV", "methods_and_checks": ["Plane-wave PAW DFT, with one adsorbate in a periodic slab's cell. A learned potential proposed the poses, r²SCAN+rVV10 relaxed the best, and the other functionals took its lowest structure, which they relaxed again on metals and left as it was elsewhere, so another form may be lower in them. Each value is for the lowest structure found in which the adsorbate stays whole, counted from the clean slab and the free adsorbate, and is negative for binding. A member that reacted in every start, or in effect in its lowest structure, is missing. Reactions weren't searched for and no barrier was calculated, so a member with no remark on a lower product may be only metastable too. Members can also differ in their cell, as each one's coverage shows, and unlike surfaces in their slab's thickness and in how fully they're ended. The methods beyond DFT are single points on r²SCAN+rVV10's structures. The RPA takes the whole slab and PBEsol's orbitals, and rSE adds renormalised single excitations. A CCSD(T)-corrected value is RPA+rSE's on the slab, or failing that r²SCAN+rVV10's, plus CCSD(T)'s difference from it on a capped cluster."], "members": [{"member": "NH3", "note": "0.6 per nm²; N bonded to the surface's In at 2.29 Å, hydrogen-bonded; in r²SCAN+rVV10 its class is unchecked against measurements; in RPA+rSE its class is unchecked against measurements", "RPA+rSE": -1.04, "RPA": -0.96, "r²SCAN+rVV10": -1.12, "rev-vdW-DF2": -0.99, "RPBE-D3": -0.89, "HSE06-D3": -1.1, "ωB97M-V": -1.08}, {"member": "H2O", "note": "0.6 per nm²; O bonded to the surface's In at 2.26 Å, hydrogen-bonded; in r²SCAN+rVV10 its class is unchecked against measurements; in RPA+rSE its class is unchecked against measurements", "RPA+rSE": -1.05, "RPA": -0.93, "r²SCAN+rVV10": -1.15, "rev-vdW-DF2": -0.98, "RPBE-D3": -0.84, "HSE06-D3": -1.07, "ωB97M-V": -1.07}, {"member": "HF", "note": "0.6 per nm²; hydrogen-bonded; the search also met a lower product of a reaction, at -1.57 eV in r²SCAN+rVV10; in r²SCAN+rVV10 its class is unchecked against measurements; in RPA+rSE its class is unchecked against measurements", "RPA+rSE": -0.92, "RPA": -0.76, "r²SCAN+rVV10": -1.03, "rev-vdW-DF2": -0.93, "RPBE-D3": -0.85, "HSE06-D3": -0.96, "ωB97M-V": -0.92}], "agreement": {"margin": 0.05, "all methods": {"on_each_member's_sign": {"agree": 3, "disagree": 0}, "on_each_pair's_order": {"agree": 0, "disagree": 0, "too_close_to_tell": 3}}, "RPA against RPA+rSE": {"on_each_member's_sign": {"agree": 3, "disagree": 0}, "on_each_pair's_order": {"agree": 2, "disagree": 0, "too_close_to_tell": 1}, "mean_difference": 0.12, "mean_absolute_difference_as_percent_of_the_mean_size": 12.0, "mean_absolute_difference_in_changes_between_members_as_percent_of_their_mean_size": 61.5}, "r²SCAN+rVV10 against RPA+rSE": {"on_each_member's_sign": {"agree": 3, "disagree": 0}, "on_each_pair's_order": {"agree": 2, "disagree": 0, "too_close_to_tell": 1}, "mean_difference": -0.0967, "mean_absolute_difference_as_percent_of_the_mean_size": 9.6, "mean_absolute_difference_in_changes_between_members_as_percent_of_their_mean_size": 23.1}, "rev-vdW-DF2 against RPA+rSE": {"on_each_member's_sign": {"agree": 3, "disagree": 0}, "on_each_pair's_order": {"agree": 1, "disagree": 0, "too_close_to_tell": 2}, "mean_difference": 0.0367, "mean_absolute_difference_as_percent_of_the_mean_size": 4.3, "mean_absolute_difference_in_changes_between_members_as_percent_of_their_mean_size": 61.5}, "RPBE-D3 against RPA+rSE": {"on_each_member's_sign": {"agree": 3, "disagree": 0}, "on_each_pair's_order": {"agree": 0, "disagree": 0, "too_close_to_tell": 3}, "mean_difference": 0.143, "mean_absolute_difference_as_percent_of_the_mean_size": 14.3, "mean_absolute_difference_in_changes_between_members_as_percent_of_their_mean_size": 107.7}, "HSE06-D3 against RPA+rSE": {"on_each_member's_sign": {"agree": 3, "disagree": 0}, "on_each_pair's_order": {"agree": 2, "disagree": 0, "too_close_to_tell": 1}, "mean_difference": -0.04, "mean_absolute_difference_as_percent_of_the_mean_size": 4.0, "mean_absolute_difference_in_changes_between_members_as_percent_of_their_mean_size": 30.8}, "ωB97M-V against RPA+rSE": {"on_each_member's_sign": {"agree": 3, "disagree": 0}, "on_each_pair's_order": {"agree": 2, "disagree": 0, "too_close_to_tell": 1}, "mean_difference": -0.02, "mean_absolute_difference_as_percent_of_the_mean_size": 2.0, "mean_absolute_difference_in_changes_between_members_as_percent_of_their_mean_size": 30.8}}}]}